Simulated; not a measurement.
{"material": "Pnma CaMnO₃(100) on Fm-3m HfO₂(110)", "family": "junctions of semiconductors and insulators", "design": {"substrate": "HfO2 Fm-3m", "film": "CaMnO3", "fit": 1}, "method": "One abrupt interface between two stoichiometric slabs in vacuum, at 0 K, with the film strained to the substrate. Indices are on the axes of each space group's standard setting. Each crystal was relaxed beforehand in r²SCAN+rVV10 in VASP. The learned potential PET-MAD ranked its faces and endings, and with D3 chose the arrangement, and but for magnetic metals and some other magnets set the film's thinning and inner displacements and each slab's far face, which DFT holds as they are. r²SCAN+rVV10 in our DFT code (PAW, 480 eV, dipole correction) relaxed up to 6 Å on each side of the interface, and the same atoms of each slab alone, for up to three pairs of endings. The values are those of the pair with the highest work of separation less the cost of its two cuts, which is the potential's less what the bare slabs gain in DFT. Band edges are those of the unstrained bulk crystals in HSE06, plus any spin–orbit shift from r²SCAN in VASP, lined up by the atoms' potentials in each slab's middle, and followed to the interface along any field there.", "check_against_measurements": {"summary": "The valence offsets were compared with published measurements on 103 pairs, whatever face was measured, and the conduction offsets on 40, many of them derived from measured gaps. They were 0.91 and 0.93 eV off (root mean square). Half of the valence offsets were within 0.38 eV, but 19 missed by over 1 eV, and the worst by 3.9 eV. Sorted afterwards, those with a face that is said to be made neutral by a partly filled plane, or with a warning of a field, did no better than predicting no change, and those with a gap of over 6 eV were about 1.2 eV off. The work and the dipole are unchecked. About a fifth of the library was added after this comparison: most of its magnets, ordered alloys and semimetals, every crystal of over 24 atoms, and those with Pr, Nd or a noble gas.", "properties": {"valence offset": {"bar": "missed, with a mean error in a change of 0.92 eV, against a bar of 0.35 and 1.76 for predicting no change", "least_change_taken_as_resolved": "0.95 eV"}, "conduction offset": {"bar": "missed, with a mean error in a change of 0.70 eV, against a bar of 0.35 and 1.42 for predicting no change", "least_change_taken_as_resolved": "0.95 eV"}}}, "known_limit": "Our DFT code often warns that a k-mesh, which is shifted off Γ, lacks the crystal's symmetry. For 107 bulk crystals with that warning, the HSE06 gaps were within 0.1 eV of VASP's. Its effect on the slabs is untested.", "warnings": ["Real CaMnO₃ has another antiferromagnetic order than this one.", "HSE06 can miss a magnet's gap by over 1 eV. It makes those of iron(III)'s and chromium(III)'s oxides too wide, and those of manganese(II)'s compounds too narrow.", "Nothing tests how far the two crystals would react in time, or whether this interface could be grown. Other faces, endings or oxygen contents can give very different values."], "caution": "Some of these results are doubtful; see the notes after them.", "substrate": {"formula": "HfO2", "space_group": "Fm-3m", "lattice_lengths_A": [5.038, 5.038, 5.038], "face": "(110)", "cells_in_the_ending": 1, "outer_planes_before_relaxing": "HfO₂, HfO₂ at 1.8 Å", "on_the_relaxed_bare_face": "each element's outermost atom lies at a depth of 0.0 Å for O and 0.3 Å for Hf", "hse06_gap_eV": 5.43, "r2scan_rvv10_gap_without_spin_orbit_coupling_eV": 4.29, "spin_orbit_coupling_included": true, "bare_ionisation_energy_eV": 6.62, "bare_electron_affinity_eV": 1.19}, "film": {"formula": "CaMnO3", "space_group": "Pnma", "lattice_lengths_A": [5.281, 7.41, 5.243], "face": "(100)", "cells_in_the_ending": 1, "outer_planes_before_relaxing": "O₂, CaMn₂O₂ at 1.1 Å, Ca at 1.3 Å, O₂ at 2.2 Å", "on_the_relaxed_bare_face": "each element's outermost atom lies at a depth of 0.0 Å for O, 0.6 Å for Ca and 1.1 Å for Mn", "space_group_note": "The group is that without the spins. The cell was relaxed in a magnetic order of lower symmetry.", "note": "The lattice lengths are the unstrained crystal's, and the bare levels the strained film's.", "hse06_gap_eV": 1.91, "r2scan_rvv10_gap_without_spin_orbit_coupling_eV": 1.12, "spin_orbit_coupling_included": false, "bare_ionisation_energy_eV": 7.57, "bare_electron_affinity_eV": 5.66}, "fit": "1 cell of CaMnO₃(100) on 2 of HfO₂(110), with [001] along [001], in 35.9 Å² and 156 atoms; the film is strained by −3.8% and −3.9% in the plane and +3.0% along its normal", "values": {"valence_offset_eV": -0.29, "conduction_offset_eV": -3.82, "work_of_separation_J_per_m2": 1.79, "shortest_distance_across_A": 2.1, "interface_dipole_eV": 0.66, "alignment": "staggered (type II), with the lower conduction edge in CaMnO₃ and the higher valence edge in HfO₂"}, "standard_errors": {}, "definitions": {"valence_offset_eV": "The film's valence edge less the substrate's.", "conduction_offset_eV": "The film's conduction edge less the substrate's.", "work_of_separation_J_per_m2": "The energy to part the interface into two relaxed slabs, with the film still strained.", "shortest_distance_across_A": "The shortest distance between an atom of the substrate and one of the film.", "interface_dipole_eV": "How far joining raises the film's levels against the substrate's, from where a common vacuum level puts them."}, "search": ["the learned potential PET-MAD, with D3's dispersion, relaxed 32 placings, and has a work of separation of 2.19 J/m² for this one", "HfO₂ ends, before relaxing and in one cell of its face, in HfO₂, HfO₂ at 1.8 Å", "CaMnO₃ ends, before relaxing and in one cell of its face, in O₂, CaMn₂O₂ at 1.1 Å, Ca at 1.3 Å, O₂ at 2.2 Å", "the potential has no spin, and was given Ge in place of Mn"], "other_endings": [], "bonding": "shortest distance across 2.10 Å (O–Hf, the film's atom first); contacts within 1.17 times their covalent radii and 0.7 Å of both atoms' shortest: O–Hf 5.6 per nm² at 2.10 Å, Ca–O 11.1 per nm² at 2.31–2.70 Å", "magnetism": ["bulk CaMnO₃ is antiferromagnetic, with 2.7 µB on Mn, which came lowest from 4 collinear starts in VASP's r²SCAN before it was relaxed, by 2 meV for each magnetic atom; longer and non-collinear orders weren't tried, and the real crystal's may differ", "in our DFT code's spheres, which differ from VASP's, its magnetic atoms nearest the interface have 2.2 µB on Mn, against 2.2 µB on Mn at the bare face; inside the slab they have 2.3 µB on Mn", "CaMnO₃'s cells are counted as magnetic ones, and its slab's moments needn't cancel", "with spins started as in the bulk, the joined cell has 0.0 µB, and its parts 0.0"], "moments_of_the_structures_atoms_bohr_magnetons": [-0.0, 0.0, 0.0, 0.0, 0.0, 0.0, 0.0, -0.0, -0.0, 0.0, -0.0, -0.0, 0.0, -0.0, -0.0, 0.0, -0.0, -0.0, 0.0, -0.0, -0.0, 0.0, -0.0, -0.0, -0.0, -0.0, -0.0, 0.0, 0.0, -0.0, -0.0, 0.0, -0.0, -0.0, 0.0, 0.0, 0.0, 0.0, 0.0, 0.0, -0.0, -0.0, 0.0, -0.0, -0.0, 0.0, -0.0, -0.0, 0.0, -0.0, -0.0, 0.0, -0.0, -0.0, 0.0, -0.0, 0.0, 0.0, -0.0, -0.0, 0.0, -0.0, 0.0, 0.0, -0.0, 0.0, -0.08, 0.08, 0.0, 0.0, 2.23, -2.23, -0.0, -0.0, -0.04, 0.04, -0.04, 0.04, 0.0, -0.0, 2.35, -2.35, 0.0, -0.0, -0.04, 0.04, -0.05, 0.05, -0.0, -0.0, 2.34, -2.34, 0.0, 0.0, -0.04, 0.05, -0.04, 0.04, -0.0, 0.0, 2.34, -2.34, 0.0, -0.0, -0.05, 0.04, -0.04, 0.05, 0.0, -0.0, 2.34, -2.34, -0.0, 0.0, -0.04, 0.05, -0.04, 0.04, -0.0, 0.0, 2.34, -2.34, 0.0, -0.0, -0.04, 0.04, -0.04, 0.05, 0.0, 0.0, 2.34, -2.34, -0.0, -0.0, -0.04, 0.04, -0.04, 0.04, -0.0, -0.0, 2.36, -2.36, -0.0, 0.0, -0.04, 0.04, -0.01, 0.01, -0.0, -0.0, 2.22, -2.22, -0.0, -0.0, -0.03, 0.03], "structure": {"cell_A": [[0.0, 5.038, 0.0], [-7.125, 0.0, 0.0], [0.0, 0.0, 57.6]], "symbols": "Hf O O Hf O O Hf O O Hf O O Hf O O Hf O O Hf O O Hf O O Hf O O Hf O O Hf O O Hf O O Hf O O Hf O O Hf O O Hf O O Hf O O Hf O O Hf O O Hf O O Hf O O Hf O O O O Ca O Mn Mn O Ca O O O O Ca O Mn Mn O Ca O O O O Ca O Mn Mn O Ca O O O O Ca O Mn Mn O Ca O O O O Ca O Mn Mn O Ca O O O O Ca O Mn Mn O Ca O O O O Ca O Mn Mn O Ca O O O O Ca O Mn Mn O Ca O O O O Ca O Mn Mn O Ca O O", "substrate_atoms": 66, "positions_from_the_learned_potential_A": [[-7.12, 5.03, 7.19], [-1.78, 1.21, 6.93], [-1.78, 3.82, 6.93], [-1.78, 2.52, 8.58], [-7.12, 3.76, 8.75], [-3.56, 1.26, 8.75], [-3.56, 0.0, 10.61], [-1.78, 1.26, 10.53], [-1.78, 3.78, 10.53], [-1.78, 2.52, 12.32], [-3.56, 3.78, 12.32], [-0.0, 1.26, 12.32], [-3.56, 0.0, 14.1], [-1.78, 1.26, 14.1], [-1.78, 3.78, 14.1], [-1.78, 2.52, 15.88], [-3.56, 3.78, 15.88], [-3.56, 1.26, 15.88], [-3.56, 0.0, 17.66], [-1.78, 1.26, 17.66], [-1.78, 3.78, 17.66], [-1.78, 2.52, 19.44], [-3.56, 3.78, 19.44], [-3.56, 1.26, 19.44], [-3.57, 0.04, 21.18], [-1.78, 1.47, 21.25], [-1.78, 3.98, 21.26], [-1.78, 2.46, 23.12], [-3.57, 3.57, 23.1], [-3.59, 1.07, 23.01], [-3.56, 4.95, 24.7], [-1.78, 1.18, 24.71], [-1.78, 3.73, 25.0], [-3.56, 5.03, 7.19], [-5.34, 1.21, 6.93], [-5.34, 3.82, 6.93], [-5.34, 2.52, 8.58], [-3.56, 3.76, 8.75], [-7.12, 1.26, 8.75], [-0.0, 0.0, 10.61], [-5.34, 1.26, 10.53], [-5.34, 3.78, 10.53], [-5.34, 2.52, 12.32], [0.0, 3.78, 12.32], [-3.56, 1.26, 12.32], [0.0, 0.0, 14.1], [-5.34, 1.26, 14.1], [-5.34, 3.78, 14.1], [-5.34, 2.52, 15.88], [0.0, 3.78, 15.88], [0.0, 1.26, 15.88], [0.0, 0.0, 17.66], [-5.34, 1.26, 17.66], [-5.34, 3.78, 17.66], [-5.34, 2.52, 19.44], [0.0, 3.78, 19.44], [0.0, 1.26, 19.44], [-7.12, 0.04, 21.18], [-5.34, 1.48, 21.25], [-5.34, 4.0, 21.24], [-5.35, 2.43, 23.18], [-7.12, 3.57, 23.1], [-7.09, 1.07, 23.01], [-7.12, 4.95, 24.7], [-5.34, 1.19, 24.8], [-5.35, 3.74, 25.06], [-3.68, 3.11, 50.67], [-7.01, 3.11, 50.67], [-1.78, 2.04, 50.22], [-5.34, 5.04, 49.85], [-7.08, 4.48, 49.58], [-3.6, 4.48, 49.58], [-1.78, 4.68, 50.0], [-5.34, 2.16, 49.52], [-3.29, 1.04, 48.56], [-0.28, 1.04, 48.56], [-3.78, 3.59, 47.99], [-6.91, 3.6, 47.99], [-1.78, 4.69, 47.2], [-5.34, 1.71, 47.07], [-0.0, 2.05, 46.95], [-3.56, 2.05, 46.95], [-1.78, 2.43, 46.83], [-5.34, 4.52, 46.61], [-3.31, 0.59, 45.78], [-0.25, 0.59, 45.78], [-3.83, 3.1, 45.35], [-6.86, 3.09, 45.34], [-1.78, 1.98, 44.49], [-5.34, 4.93, 44.28], [-0.0, 4.56, 44.21], [-3.56, 4.57, 44.21], [-1.78, 4.2, 44.13], [-5.34, 2.11, 43.93], [-3.3, 1.0, 43.07], [-0.25, 0.99, 43.07], [-3.81, 3.51, 42.62], [-6.86, 3.52, 42.62], [-1.78, 4.63, 41.77], [-5.34, 1.68, 41.56], [-0.0, 2.05, 41.49], [-3.56, 2.04, 41.49], [-1.78, 2.41, 41.41], [-5.35, 4.5, 41.21], [-3.31, 0.58, 40.35], [-0.27, 0.57, 40.35], [-3.83, 3.09, 39.9], [-6.87, 3.1, 39.9], [-1.78, 1.98, 39.05], [-5.34, 4.93, 38.84], [-0.0, 4.56, 38.77], [-3.56, 4.57, 38.77], [-1.78, 4.2, 38.69], [-5.34, 2.11, 38.49], [-3.3, 1.0, 37.63], [-0.25, 0.99, 37.63], [-3.81, 3.51, 37.18], [-6.86, 3.52, 37.18], [-1.78, 4.63, 36.33], [-5.34, 1.68, 36.12], [-0.0, 2.05, 36.05], [-3.56, 2.04, 36.05], [-1.78, 2.41, 35.97], [-5.35, 4.5, 35.77], [-3.31, 0.58, 34.91], [-0.27, 0.57, 34.91], [-3.83, 3.09, 34.46], [-6.87, 3.1, 34.46], [-1.78, 1.98, 33.61], [-5.34, 4.93, 33.4], [-0.0, 4.56, 33.33], [-3.56, 4.57, 33.33], [-1.78, 4.2, 33.25], [-5.34, 2.11, 33.05], [-3.33, 0.99, 32.2], [-0.24, 0.99, 32.2], [-3.8, 3.49, 31.73], [-6.89, 3.49, 31.73], [-1.78, 4.62, 31.01], [-5.34, 1.76, 30.67], [-0.02, 2.06, 30.5], [-3.54, 2.06, 30.5], [-1.78, 2.44, 30.49], [-5.34, 4.56, 30.51], [-3.3, 0.45, 29.65], [-0.26, 0.45, 29.65], [-3.86, 2.88, 28.75], [-6.83, 2.88, 28.75], [-1.78, 2.1, 26.81], [-5.34, 4.9, 28.16], [-0.05, 4.57, 28.16], [-3.51, 4.57, 28.16], [-1.78, 4.06, 27.92], [-5.34, 1.95, 27.06], [-3.46, 0.57, 26.7], [-0.1, 0.57, 26.7]], "relaxed_positions_A": [[-7.12, 5.03, 7.19], [-1.78, 1.21, 6.93], [-1.78, 3.82, 6.93], [-1.78, 2.52, 8.58], [-7.12, 3.76, 8.75], [-3.56, 1.26, 8.75], [-3.56, 0.0, 10.61], [-1.78, 1.26, 10.53], [-1.78, 3.78, 10.53], [-1.78, 2.52, 12.32], [-3.56, 3.78, 12.32], [0.0, 1.26, 12.32], [-3.56, 0.0, 14.1], [-1.78, 1.26, 14.1], [-1.78, 3.78, 14.1], [-1.78, 2.52, 15.88], [-3.56, 3.78, 15.88], [-3.56, 1.26, 15.88], [-3.56, 0.0, 17.66], [-1.78, 1.26, 17.66], [-1.78, 3.78, 17.66], [-1.78, 2.52, 19.44], [-3.56, 3.78, 19.44], [-3.56, 1.26, 19.44], [-3.57, 0.04, 21.2], [-1.78, 1.47, 21.25], [-1.78, 3.99, 21.26], [-1.78, 2.49, 23.12], [-3.57, 3.62, 23.09], [-3.59, 1.11, 23.01], [-3.56, 4.99, 24.71], [-1.78, 1.2, 24.7], [-1.78, 3.74, 25.0], [-3.56, 5.03, 7.19], [-5.34, 1.21, 6.93], [-5.34, 3.82, 6.93], [-5.34, 2.52, 8.58], [-3.56, 3.76, 8.75], [-7.12, 1.26, 8.75], [-0.0, 0.0, 10.61], [-5.34, 1.26, 10.53], [-5.34, 3.78, 10.53], [-5.34, 2.52, 12.32], [0.0, 3.78, 12.32], [-3.56, 1.26, 12.32], [0.0, 0.0, 14.1], [-5.34, 1.26, 14.1], [-5.34, 3.78, 14.1], [-5.34, 2.52, 15.88], [0.0, 3.78, 15.88], [0.0, 1.26, 15.88], [0.0, 0.0, 17.66], [-5.34, 1.26, 17.66], [-5.34, 3.78, 17.66], [-5.34, 2.52, 19.44], [0.0, 3.78, 19.44], [0.0, 1.26, 19.44], [-7.12, 0.04, 21.2], [-5.34, 1.48, 21.25], [-5.34, 4.0, 21.24], [-5.34, 2.46, 23.18], [-7.12, 3.62, 23.09], [-7.1, 1.11, 23.01], [-7.12, 4.99, 24.71], [-5.34, 1.21, 24.8], [-5.34, 3.75, 25.06], [-3.68, 3.06, 50.65], [-7.01, 3.06, 50.65], [-1.78, 2.0, 50.2], [-5.34, 4.99, 49.83], [-7.08, 4.43, 49.56], [-3.6, 4.43, 49.56], [-1.78, 4.63, 49.98], [-5.34, 2.11, 49.5], [-3.29, 0.99, 48.54], [-0.28, 0.99, 48.54], [-3.78, 3.55, 47.97], [-6.91, 3.55, 47.97], [-1.78, 4.65, 47.18], [-5.34, 1.66, 47.05], [-0.0, 2.0, 46.93], [-3.56, 2.0, 46.93], [-1.78, 2.38, 46.81], [-5.34, 4.47, 46.58], [-3.31, 0.54, 45.76], [-0.25, 0.54, 45.76], [-3.83, 3.05, 45.32], [-6.86, 3.05, 45.32], [-1.78, 1.93, 44.46], [-5.34, 4.88, 44.26], [-0.0, 4.52, 44.18], [-3.56, 4.52, 44.18], [-1.78, 4.16, 44.11], [-5.34, 2.06, 43.9], [-3.3, 0.95, 43.05], [-0.25, 0.95, 43.05], [-3.82, 3.46, 42.6], [-6.86, 3.47, 42.6], [-1.78, 4.58, 41.74], [-5.34, 1.64, 41.54], [-0.0, 2.0, 41.46], [-3.56, 2.0, 41.46], [-1.78, 2.36, 41.39], [-5.35, 4.45, 41.19], [-3.31, 0.53, 40.33], [-0.27, 0.52, 40.33], [-3.83, 3.04, 39.88], [-6.87, 3.05, 39.88], [-1.78, 1.93, 39.02], [-5.34, 4.88, 38.82], [-0.0, 4.52, 38.75], [-3.56, 4.52, 38.74], [-1.78, 4.16, 38.67], [-5.34, 2.06, 38.46], [-3.3, 0.95, 37.61], [-0.25, 0.95, 37.61], [-3.82, 3.46, 37.16], [-6.86, 3.47, 37.16], [-1.78, 4.58, 36.3], [-5.34, 1.64, 36.1], [-0.0, 2.0, 36.02], [-3.56, 2.0, 36.02], [-1.78, 2.36, 35.95], [-5.35, 4.45, 35.75], [-3.31, 0.53, 34.89], [-0.27, 0.52, 34.89], [-3.83, 3.04, 34.44], [-6.87, 3.05, 34.44], [-1.78, 1.93, 33.58], [-5.34, 4.88, 33.38], [-0.0, 4.52, 33.31], [-3.56, 4.52, 33.31], [-1.78, 4.16, 33.23], [-5.34, 2.06, 33.03], [-3.3, 0.97, 32.17], [-0.26, 0.97, 32.17], [-3.81, 3.47, 31.71], [-6.88, 3.47, 31.71], [-1.78, 4.56, 30.97], [-5.34, 1.67, 30.67], [-0.01, 2.01, 30.52], [-3.55, 2.01, 30.52], [-1.78, 2.34, 30.45], [-5.34, 4.45, 30.41], [-3.32, 0.39, 29.61], [-0.24, 0.39, 29.61], [-3.86, 2.9, 28.86], [-6.82, 2.9, 28.86], [-1.78, 2.11, 26.83], [-5.34, 4.84, 28.05], [-0.04, 4.56, 28.12], [-3.53, 4.56, 28.12], [-1.78, 4.12, 27.91], [-5.34, 1.96, 27.08], [-3.46, 0.67, 26.69], [-0.1, 0.67, 26.69]], "largest_force_eV_per_A": 0.079}, "notes_on_the_results": {"warnings": ["In the slab of CaMnO₃, the elements' potentials have shifted from the bulk's by amounts that differ by 0.46 eV, and their mean places its edges.", "The joined cell has rearranged, moving an atom of Ca in CaMnO₃ by 1.3 Å, and another search could end elsewhere.", "The crystals have begun to react or mix, and the values include that. These atoms have lost at least half of their shortest bonds to their own crystal, and are bonded to the other: 1 Ca of CaMnO₃ (from O to O)."]}, "run_times": ["structure search with the learned potential PET-MAD and D3 (156 atoms): 471 s on 16 vCPUs (AMD EPYC).", "r²SCAN+rVV10 potentials and edges of a bulk crystal in our DFT code, 2 runs (3 to 20 atoms): 7 to 11 s each on 16 vCPUs (AMD EPYC, Intel Xeon).", "HSE06 band edges of a bulk crystal in our DFT code, 2 runs (3 to 20 atoms): 8 to 27 s each on 16 vCPUs (AMD EPYC, Intel Xeon).", "r²SCAN+rVV10 relaxation of a slab in our DFT code, 3 runs (66 to 156 atoms): 75 to 1,092 s each on 16 vCPUs (AMD EPYC).", "r²SCAN+rVV10 single point of a slab in our DFT code, 3 runs (66 to 156 atoms): 39 to 795 s each on 16 vCPUs (AMD EPYC)."]}